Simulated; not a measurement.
{"formula": "Gd6MoO12", "space_group": "R-3", "property": "band gap", "method": {"name": "HSE06, without phonons or spin–orbit coupling", "program": "dft", "known_error": "In our tests on 25 oxides of early transition metals to which it gave 2 to 4 eV, HSE06 missed the measured gap, mostly an edge of absorption, by 0.4 eV on average, and was usually too wide."}, "notes": ["HSE06's band edges were sought on its k-mesh, at points where the ground state's bands lie at or near their edges, and where its own levels pointed to a narrower gap. So a place that symmetry doesn't fix is usually taken from those bands, and is only rough.", "HSE06 with spin–orbit coupling isn't set up here for magnets.", "Coordinates of k are in the reciprocal axes of the conventional cell.", "The remaining notes are on the crystal's structure and ground state.", "r²SCAN can choose the wrong magnetic order, or give one to a crystal that really has none."], "structure": {"cell": {"a": 9.884, "c": 9.473}, "sites": [["Gd", "18f", 0.0445, 0.2563, 0.6447], ["Mo", "3a", 0, 0, 0], ["O", "18f", 0.0342, 0.2243, 0.4014], ["O", "18f", 0.0392, 0.1812, 0.8895]], "relaxed_in": "r²SCAN", "starting_structure": "a guess, made by putting other elements into another crystal's structure, and relaxing or resizing it with learned potentials"}, "values": {"band_gap_eV": 3.5, "gap_type": "indirect", "valence_top_at": "near k = (0.39, −0.37, 0.25)", "conduction_bottom_at": "zone-boundary point k = (0.5, 0.5, 0)", "least_direct_gap_eV": 3.55, "least_direct_gap_at": "near k = (0.55, 0.3, 0.11)", "band_gap_with_spin_orbit_eV": null}, "ground_state": {"method": "r²SCAN", "program": "dft", "energy_above_hull_meV_per_atom": 0, "band_gap_eV": 2.42, "magnetic_order": "antiferromagnetic"}, "run_times": {"this_property": ["HSE06 single point with band energies (19 atoms, 54 k-points, bands at 4 k-points, spin-polarised): 3.5 min on 16 vCPUs (Intel Xeon)."]}}